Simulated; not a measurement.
{"formula": "Cs3KPo2O6", "space_group": "P-3m1", "property": "Bader charges", "method": {"name": "r²SCAN+rVV10, with Bader's analysis of the density", "program": "our DFT code", "known_error": "In our tests on over 100 crystals, our DFT code's and VASP's mean charges of an element differed by 0.01 e in the median, and by about 0.3 e at most, in perchlorates, where our DFT code's match a calculation with all the electrons."}, "notes": ["A Bader charge is not an oxidation state: in a salt it's usually smaller, and in an alloy it also counts how the atoms share the space.", "Our own script averages the atoms' charges, and gives any maximum of the density on a bond between two like atoms of a non-metal or metalloid to those atoms.", "The values leave out spin–orbit coupling.", "The remaining notes are on the crystal's structure and ground state.", "Nearly all the compounds of Po from which the hull is built are copies of like elements' compounds, so a missing competing phase is likelier than usual."], "caution": "The crystal's structure or ground state is in some doubt; see the notes after the results.", "structure": {"cell": {"a": 6.632, "c": 7.8}, "sites": [["Cs", "1a", 0, 0, 0], ["Cs", "2d", "1/3", "2/3", 0.3683], ["K", "1b", 0, 0, 0.5], ["Po", "2d", "1/3", "2/3", 0.8376], ["O", "6i", 0.183, 0.817, 0.7178]], "relaxed_in": "r²SCAN+rVV10", "starting_structure": "a guess, made by putting other elements into another crystal's structure, with its cell estimated from like compounds, by learned potentials and a fit to DFT's volumes"}, "values": {"mean_charges_e": {"Cs": 0.84, "K": 0.87, "Po": 1.93, "O": -1.21}, "mean_basin_volumes_Å3": {"Cs": 35.8, "K": 18.8, "Po": 29.0, "O": 18.8}}, "ground_state": {"method": "r²SCAN+rVV10", "program": "our DFT code", "energy_above_hull_meV_per_atom": 22, "magnetic_order": "none"}, "repeats": [{"of": "Bader's analysis", "report": ["The program critic2 divided VASP's r²SCAN+rVV10 density of our DFT code's structure among the atoms by Bader's method.", "Bader charges, in e, as each element's mean: Cs +0.84, K +0.87, Po +1.90 and O −1.20."]}], "notes_on_the_results": {"notes": ["The remaining notes are on the crystal's structure and ground state.", "Spin–orbit coupling narrows the gap in r²SCAN+rVV10 little, if at all. In our tests on such compounds of Pb, Bi or Po, that gap was typically 20 to 30% narrower than HSE06's, which may itself be too wide."]}, "run_times": {"this_property": ["Our DFT code, r²SCAN+rVV10 single point with Bader charges (12 atoms, 144 k-points): 33 s on 4 vCPUs (Intel Xeon)."]}}